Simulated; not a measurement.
{"material": "P6₃mc CdSe(10-10) on C2/c Y₂SiO₅(10-1)", "family": "junctions of semiconductors and insulators", "design": {"substrate": "Y2SiO5", "film": "CdSe", "fit": 1}, "method": "One abrupt interface between two stoichiometric slabs in vacuum, at 0 K, with the film strained to the substrate. Indices are on the axes of each space group's standard setting. Each crystal was relaxed beforehand in r²SCAN+rVV10 in VASP. The learned potential PET-MAD ranked its faces and endings, and with D3 chose the arrangement, and but for magnetic metals and some other magnets set the film's thinning and inner displacements and each slab's far face, which DFT holds as they are. r²SCAN+rVV10 in our DFT code (PAW, 480 eV, dipole correction) relaxed up to 6 Å on each side of the interface, and the same atoms of each slab alone, for up to three pairs of endings. The values are those of the pair with the highest work of separation less the cost of its two cuts, which is the potential's less what the bare slabs gain in DFT. Band edges are those of the unstrained bulk crystals in HSE06, plus any spin–orbit shift from r²SCAN in VASP, lined up by the atoms' potentials in each slab's middle, and followed to the interface along any field there.", "check_against_measurements": {"summary": "The valence offsets were compared with published measurements on 103 pairs, whatever face was measured, and the conduction offsets on 40, many of them derived from measured gaps. They were 0.91 and 0.93 eV off (root mean square). Half of the valence offsets were within 0.38 eV, but 19 missed by over 1 eV, and the worst by 3.9 eV. Sorted afterwards, those with a face that is said to be made neutral by a partly filled plane, or with a warning of a field, did no better than predicting no change, and those with a gap of over 6 eV were about 1.2 eV off. The work and the dipole are unchecked. About a fifth of the library was added after this comparison: most of its magnets, ordered alloys and semimetals, every crystal of over 24 atoms, and those with Pr, Nd or a noble gas.", "properties": {"valence offset": {"bar": "missed, with a mean error in a change of 0.92 eV, against a bar of 0.35 and 1.76 for predicting no change", "least_change_taken_as_resolved": "0.95 eV"}, "conduction offset": {"bar": "missed, with a mean error in a change of 0.70 eV, against a bar of 0.35 and 1.42 for predicting no change", "least_change_taken_as_resolved": "0.95 eV"}}}, "known_limit": "Our DFT code often warns that a k-mesh, which is shifted off Γ, lacks the crystal's symmetry. For 107 bulk crystals with that warning, the HSE06 gaps were within 0.1 eV of VASP's. Its effect on the slabs is untested.", "warnings": ["Only those faces of Y₂SiO₅ that have small cells were tried, so it may have one of lower energy.", "Nothing tests how far the two crystals would react in time, or whether this interface could be grown. Other faces, endings or oxygen contents can give very different values."], "substrate": {"formula": "Y2SiO5", "space_group": "C2/c", "lattice_lengths_A": [14.412, 6.704, 10.377], "face": "(10-1)", "cells_in_the_ending": 1, "outer_planes_before_relaxing": "O₄, Y₂ at 0.4 Å, Si₂O₂ at 1.0 Å, Y₂O₂ at 1.7 Å", "on_the_relaxed_bare_face": "each element's outermost atom lies at a depth of 0.0 Å for O, 0.7 Å for Y and 0.8 Å for Si", "hse06_gap_eV": 6.56, "r2scan_rvv10_gap_without_spin_orbit_coupling_eV": 5.42, "spin_orbit_coupling_included": true, "bare_ionisation_energy_eV": 8.19, "bare_electron_affinity_eV": 1.63}, "film": {"formula": "CdSe", "space_group": "P6_3mc", "lattice_lengths_A": [4.328, 4.328, 7.049], "face": "(10-10)", "cells_in_the_ending": 1, "outer_planes_before_relaxing": "CdSe, CdSe at 1.2 Å", "on_the_relaxed_bare_face": "each element's outermost atom lies at a depth of 0.0 Å for Se and 1.0 Å for Cd", "note": "The lattice lengths are the unstrained crystal's, and the bare levels the strained film's.", "hse06_gap_eV": 1.46, "r2scan_rvv10_gap_without_spin_orbit_coupling_eV": 1.08, "spin_orbit_coupling_included": true, "bare_ionisation_energy_eV": 6.19, "bare_electron_affinity_eV": 4.73}, "fit": "3 cells of CdSe(10-10) on 1 of Y₂SiO₅(10-1), with [0001] along [010], in 83.7 Å² and 200 atoms; the film is strained by −3.8% and −4.9% in the plane and +4.9% along its normal", "values": {"valence_offset_eV": 2.41, "conduction_offset_eV": -2.69, "work_of_separation_J_per_m2": 0.65, "shortest_distance_across_A": 2.22, "interface_dipole_eV": 0.42, "alignment": "straddling (type I), with the lower conduction edge in CdSe and the higher valence edge in CdSe"}, "standard_errors": {}, "definitions": {"valence_offset_eV": "The film's valence edge less the substrate's.", "conduction_offset_eV": "The film's conduction edge less the substrate's.", "work_of_separation_J_per_m2": "The energy to part the interface into two relaxed slabs, with the film still strained.", "shortest_distance_across_A": "The shortest distance between an atom of the substrate and one of the film.", "interface_dipole_eV": "How far joining raises the film's levels against the substrate's, from where a common vacuum level puts them."}, "search": ["the learned potential PET-MAD, with D3's dispersion, relaxed 32 placings of 2 pairs of endings, and has a work of separation of 0.70 J/m² for this one", "Y₂SiO₅ ends, before relaxing and in one cell of its face, in O₄, Y₂ at 0.4 Å, Si₂O₂ at 1.0 Å, Y₂O₂ at 1.7 Å", "CdSe ends, before relaxing and in one cell of its face, in CdSe, CdSe at 1.2 Å"], "other_endings": ["in the same DFT with Y₂SiO₅ ending in O₂, Y₂O₂ at 0.4 Å, Si₂O₂ at 1.2 Å, Y₂O₂ at 1.8 Å, which ranks 0.23 J/m² behind: valence offset +1.88 eV, conduction offset −3.23 eV, dipole +0.89 eV and work of separation 0.55 J/m², with a bare ionisation energy of 7.17 eV for Y₂SiO₅ and Cd–O nearest across (its joined cell's furthest atom, of Cd, moved 1.39 Å; less sure, for a rearranged joined cell)"], "bonding": "shortest distance across 2.22 Å (Cd–O, the film's atom first); contacts within 1.17 times their covalent radii and 0.7 Å of both atoms' shortest: Cd–O 3.6 per nm² at 2.22–2.38 Å, Se–Y 6.0 per nm² at 2.98–3.56 Å, Cd–Y 1.2 per nm² at 3.81 Å", "structure": {"cell_A": [[6.704, 0.0, 0.0], [0.0, 12.488, 0.0], [0.0, 0.0, 56.0]], "symbols": "O O O O Y Y O O Si Si Y Y O O O O O O O O Y Y Si Si O O Y Y O O O O O O O O Y Y O O Si Si Y Y O O O O O O O O Y Y Si Si O O Y Y O O O O O O O O Y Y O O Si Si Y Y O O O O O O O O Y Y Si Si O O Y Y O O O O O O O O Y Y O O Si Si Y Y O O O O O O O O Y Y Si Si O O Y Y O O O O Cd Se Cd Se Cd Se Cd Se Cd Se Cd Se Cd Se Cd Se Cd Se Cd Se Cd Se Cd Se Cd Se Cd Se Cd Se Cd Se Cd Se Cd Se Cd Se Cd Se Cd Se Cd Se Cd Se Cd Se Cd Se Cd Se Cd Se Cd Se Cd Se Cd Se Cd Se Cd Se Cd Se Cd Se Cd Se Cd Se", "substrate_atoms": 128, "positions_from_the_learned_potential_A": [[1.58, 6.9, 6.9], [1.78, 0.65, 6.9], [0.39, 9.42, 6.74], [2.98, 3.18, 6.76], [1.71, 4.81, 7.46], [1.65, 11.05, 7.46], [3.74, 10.59, 7.69], [6.33, 4.35, 7.69], [0.77, 8.1, 7.6], [2.59, 1.86, 7.61], [5.97, 2.32, 8.41], [4.08, 8.55, 8.41], [1.82, 8.75, 8.73], [1.52, 2.51, 8.73], [3.91, 1.32, 8.45], [6.14, 7.56, 8.43], [6.33, 0.09, 9.09], [3.73, 6.33, 9.09], [1.38, 5.3, 9.67], [1.97, 11.54, 9.67], [4.23, 11.78, 9.5], [5.83, 5.54, 9.5], [2.75, 5.92, 10.33], [0.6, 12.17, 10.33], [5.97, 3.35, 10.29], [4.09, 9.59, 10.29], [1.71, 9.34, 10.86], [1.65, 3.1, 10.86], [3.37, 4.61, 11.07], [6.68, 10.86, 11.06], [2.44, 7.16, 11.3], [0.92, 0.92, 11.3], [4.31, 12.09, 11.82], [5.74, 5.85, 11.82], [3.34, 2.12, 12.11], [0.01, 8.36, 12.11], [4.99, 9.9, 12.3], [5.06, 3.65, 12.3], [0.65, 3.32, 12.78], [2.7, 9.57, 12.78], [3.96, 0.81, 12.85], [6.09, 7.05, 12.85], [2.5, 7.41, 13.52], [0.85, 1.17, 13.52], [5.29, 1.43, 13.59], [4.77, 7.67, 13.59], [0.44, 6.56, 13.99], [2.91, 0.32, 13.99], [2.91, 5.28, 14.19], [0.44, 11.52, 14.19], [4.77, 10.41, 14.6], [5.29, 4.16, 14.6], [0.85, 4.43, 14.67], [2.5, 10.67, 14.67], [6.09, 11.03, 15.34], [3.96, 4.79, 15.34], [2.7, 8.52, 15.41], [0.65, 2.27, 15.41], [5.06, 1.94, 15.89], [4.99, 8.19, 15.89], [0.01, 9.72, 16.08], [3.34, 3.47, 16.08], [5.72, 12.25, 16.33], [4.33, 6.0, 16.33], [0.98, 4.72, 16.92], [2.37, 10.96, 16.92], [6.7, 7.25, 17.17], [3.36, 1.0, 17.17], [1.64, 2.53, 17.36], [1.71, 8.78, 17.36], [4.0, 8.45, 17.84], [6.06, 2.2, 17.84], [0.61, 5.93, 17.91], [2.74, 12.18, 17.91], [5.86, 0.05, 18.59], [4.2, 6.29, 18.59], [1.94, 6.56, 18.66], [1.41, 0.31, 18.66], [3.79, 11.69, 19.06], [6.27, 5.44, 19.06], [6.27, 10.4, 19.26], [3.79, 4.16, 19.26], [1.41, 3.05, 19.66], [1.94, 9.29, 19.66], [4.2, 9.55, 19.74], [5.86, 3.31, 19.74], [2.74, 3.67, 20.41], [0.61, 9.91, 20.41], [6.06, 1.16, 20.48], [4.0, 7.4, 20.48], [1.71, 7.07, 20.96], [1.64, 0.82, 20.96], [3.38, 2.35, 21.14], [6.7, 8.6, 21.15], [2.4, 4.86, 21.45], [0.98, 11.15, 21.35], [4.36, 9.87, 21.98], [5.83, 3.54, 21.97], [3.26, 12.33, 22.39], [6.7, 6.12, 22.12], [4.99, 7.66, 22.4], [5.09, 1.37, 22.43], [0.7, 1.16, 22.9], [2.6, 7.31, 23.02], [3.99, 11.02, 23.05], [6.16, 4.8, 22.89], [2.58, 5.16, 23.76], [1.01, 11.43, 23.59], [5.31, 11.72, 23.74], [4.8, 5.42, 23.57], [0.43, 4.45, 24.17], [2.97, 10.43, 24.18], [2.9, 3.03, 24.58], [0.39, 9.46, 24.28], [4.76, 8.14, 24.62], [5.37, 2.04, 24.6], [0.88, 2.12, 24.85], [2.39, 8.32, 24.95], [6.03, 8.87, 25.36], [4.17, 2.62, 25.54], [3.14, 6.27, 25.67], [0.67, 0.03, 25.4], [5.4, 12.18, 26.01], [5.38, 5.93, 25.69], [0.18, 7.58, 25.89], [3.81, 1.28, 26.4], [5.35, 9.98, 26.36], [4.64, 3.93, 26.36], [6.42, 9.56, 48.3], [4.11, 9.56, 49.26], [3.61, 7.48, 47.76], [0.97, 7.48, 47.45], [0.17, 11.64, 44.95], [4.27, 11.65, 45.15], [3.6, 9.57, 43.68], [0.99, 9.56, 43.62], [0.25, 9.56, 41.1], [4.34, 9.57, 41.16], [3.6, 7.49, 39.75], [0.99, 7.48, 39.69], [0.25, 11.64, 37.17], [4.34, 11.65, 37.23], [3.6, 9.57, 35.82], [0.99, 9.56, 35.76], [0.25, 9.56, 33.24], [4.34, 9.57, 33.3], [3.64, 7.47, 31.78], [1.01, 7.49, 31.78], [0.57, 11.65, 29.25], [4.54, 11.79, 29.39], [4.01, 9.51, 28.26], [1.43, 9.64, 27.83], [6.42, 1.24, 48.3], [4.11, 1.24, 49.26], [3.61, 11.65, 47.76], [0.97, 11.64, 47.45], [0.17, 3.32, 44.95], [4.27, 3.33, 45.15], [3.6, 1.25, 43.68], [0.99, 1.24, 43.62], [0.25, 1.24, 41.1], [4.34, 1.25, 41.16], [3.6, 11.65, 39.75], [0.99, 11.65, 39.69], [0.25, 3.32, 37.17], [4.34, 3.33, 37.23], [3.6, 1.25, 35.82], [0.99, 1.24, 35.76], [0.25, 1.24, 33.24], [4.34, 1.25, 33.3], [3.65, 11.64, 31.89], [1.03, 11.66, 31.82], [6.51, 3.39, 29.52], [3.93, 3.47, 29.55], [3.07, 1.3, 28.48], [0.52, 1.47, 27.93], [6.42, 5.4, 48.3], [4.11, 5.4, 49.26], [3.61, 3.32, 47.76], [0.97, 3.32, 47.45], [0.17, 7.48, 44.95], [4.27, 7.49, 45.15], [3.6, 5.41, 43.68], [0.99, 5.4, 43.62], [0.25, 5.4, 41.1], [4.34, 5.41, 41.16], [3.6, 3.33, 39.75], [0.99, 3.32, 39.69], [0.25, 7.48, 37.17], [4.34, 7.49, 37.23], [3.6, 5.41, 35.82], [0.99, 5.4, 35.76], [0.25, 5.4, 33.24], [4.34, 5.41, 33.3], [3.46, 3.33, 32.07], [0.87, 3.32, 31.89], [0.5, 7.54, 29.15], [4.48, 7.19, 29.23], [3.1, 5.24, 27.74], [0.57, 5.24, 27.89]], "relaxed_positions_A": [[1.58, 6.9, 6.9], [1.78, 0.65, 6.9], [0.39, 9.42, 6.74], [2.98, 3.18, 6.76], [1.71, 4.81, 7.46], [1.65, 11.05, 7.46], [3.74, 10.59, 7.69], [6.33, 4.35, 7.69], [0.77, 8.1, 7.6], [2.59, 1.86, 7.61], [5.97, 2.32, 8.41], [4.08, 8.55, 8.41], [1.82, 8.75, 8.73], [1.52, 2.51, 8.73], [3.91, 1.32, 8.45], [6.14, 7.56, 8.43], [6.33, 0.09, 9.09], [3.73, 6.33, 9.09], [1.38, 5.3, 9.67], [1.97, 11.54, 9.67], [4.23, 11.78, 9.5], [5.83, 5.54, 9.5], [2.75, 5.92, 10.33], [0.6, 12.17, 10.33], [5.97, 3.35, 10.29], [4.09, 9.59, 10.29], [1.71, 9.34, 10.86], [1.65, 3.1, 10.86], [3.37, 4.61, 11.07], [6.68, 10.86, 11.06], [2.44, 7.16, 11.3], [0.92, 0.92, 11.3], [4.31, 12.09, 11.82], [5.74, 5.85, 11.82], [3.34, 2.12, 12.11], [0.01, 8.36, 12.11], [4.99, 9.9, 12.3], [5.06, 3.65, 12.3], [0.65, 3.32, 12.78], [2.7, 9.57, 12.78], [3.96, 0.81, 12.85], [6.09, 7.05, 12.85], [2.5, 7.41, 13.52], [0.85, 1.17, 13.52], [5.29, 1.43, 13.59], [4.77, 7.67, 13.59], [0.44, 6.56, 13.99], [2.91, 0.32, 13.99], [2.91, 5.28, 14.19], [0.44, 11.52, 14.19], [4.77, 10.41, 14.6], [5.29, 4.16, 14.6], [0.85, 4.43, 14.67], [2.5, 10.67, 14.67], [6.09, 11.03, 15.34], [3.96, 4.79, 15.34], [2.7, 8.52, 15.41], [0.65, 2.27, 15.41], [5.06, 1.94, 15.89], [4.99, 8.19, 15.89], [0.01, 9.72, 16.08], [3.34, 3.47, 16.08], [5.72, 12.25, 16.33], [4.33, 6.0, 16.33], [0.98, 4.72, 16.92], [2.37, 10.96, 16.92], [6.7, 7.25, 17.17], [3.36, 1.0, 17.17], [1.64, 2.53, 17.36], [1.71, 8.78, 17.36], [4.0, 8.45, 17.84], [6.06, 2.2, 17.84], [0.61, 5.93, 17.91], [2.74, 12.18, 17.91], [5.86, 0.05, 18.59], [4.2, 6.29, 18.59], [1.94, 6.56, 18.66], [1.41, 0.31, 18.66], [3.79, 11.69, 19.06], [6.27, 5.44, 19.06], [6.27, 10.4, 19.26], [3.79, 4.16, 19.26], [1.41, 3.05, 19.66], [1.94, 9.29, 19.66], [4.2, 9.55, 19.74], [5.86, 3.31, 19.74], [2.74, 3.67, 20.41], [0.61, 9.91, 20.41], [6.06, 1.16, 20.48], [4.0, 7.4, 20.48], [1.71, 7.07, 20.96], [1.64, 0.82, 20.96], [3.38, 2.35, 21.14], [6.7, 8.6, 21.15], [2.4, 4.86, 21.45], [0.98, 11.16, 21.35], [4.36, 9.86, 21.98], [5.83, 3.54, 21.97], [3.26, 12.33, 22.38], [6.71, 6.12, 22.12], [4.99, 7.67, 22.41], [5.08, 1.38, 22.43], [0.7, 1.16, 22.9], [2.6, 7.31, 23.01], [3.99, 11.02, 23.05], [6.16, 4.81, 22.89], [2.57, 5.17, 23.76], [1.0, 11.43, 23.59], [5.31, 11.72, 23.72], [4.79, 5.43, 23.56], [0.42, 4.46, 24.17], [2.97, 10.43, 24.18], [2.91, 3.03, 24.56], [0.38, 9.46, 24.28], [4.75, 8.14, 24.62], [5.38, 2.04, 24.61], [0.89, 2.12, 24.84], [2.38, 8.32, 24.95], [6.02, 8.88, 25.36], [4.17, 2.63, 25.54], [3.13, 6.27, 25.66], [0.66, 0.03, 25.39], [5.38, 12.19, 25.98], [5.38, 5.93, 25.69], [0.17, 7.59, 25.9], [3.79, 1.28, 26.39], [5.35, 9.99, 26.35], [4.63, 3.94, 26.35], [6.42, 9.55, 48.32], [4.11, 9.56, 49.28], [3.61, 7.48, 47.78], [0.97, 7.47, 47.47], [0.16, 11.64, 44.97], [4.27, 11.64, 45.17], [3.6, 9.56, 43.71], [0.99, 9.56, 43.65], [0.25, 9.56, 41.12], [4.34, 9.56, 41.18], [3.6, 7.48, 39.78], [0.99, 7.48, 39.72], [0.25, 11.64, 37.19], [4.34, 11.64, 37.25], [3.6, 9.56, 35.85], [0.99, 9.56, 35.79], [0.25, 9.56, 33.26], [4.34, 9.56, 33.32], [3.64, 7.46, 31.8], [1.0, 7.49, 31.78], [0.55, 11.64, 29.26], [4.54, 11.79, 29.41], [4.02, 9.53, 28.28], [1.46, 9.64, 27.83], [6.42, 1.23, 48.32], [4.11, 1.23, 49.28], [3.61, 11.64, 47.78], [0.97, 11.64, 47.47], [0.16, 3.31, 44.97], [4.27, 3.32, 45.17], [3.6, 1.24, 43.71], [0.99, 1.23, 43.65], [0.25, 1.23, 41.12], [4.34, 1.24, 41.18], [3.6, 11.64, 39.78], [0.99, 11.64, 39.72], [0.25, 3.31, 37.19], [4.34, 3.32, 37.25], [3.6, 1.24, 35.85], [0.99, 1.23, 35.79], [0.25, 1.23, 33.26], [4.34, 1.24, 33.32], [3.64, 11.64, 31.91], [1.03, 11.64, 31.84], [6.53, 3.39, 29.52], [3.94, 3.48, 29.55], [3.07, 1.31, 28.49], [0.52, 1.46, 27.93], [6.42, 5.39, 48.32], [4.11, 5.4, 49.28], [3.61, 3.31, 47.78], [0.97, 3.31, 47.47], [0.16, 7.47, 44.97], [4.27, 7.48, 45.17], [3.6, 5.4, 43.71], [0.99, 5.39, 43.65], [0.25, 5.39, 41.12], [4.34, 5.4, 41.18], [3.6, 3.32, 39.78], [0.99, 3.31, 39.72], [0.25, 7.47, 37.19], [4.34, 7.48, 37.25], [3.6, 5.4, 35.85], [0.99, 5.39, 35.79], [0.25, 5.39, 33.26], [4.34, 5.4, 33.32], [3.46, 3.33, 32.07], [0.87, 3.31, 31.9], [0.5, 7.55, 29.13], [4.49, 7.2, 29.25], [3.1, 5.27, 27.75], [0.57, 5.23, 27.88]], "largest_force_eV_per_A": 0.018}, "run_times": ["structure search with the learned potential PET-MAD and D3 (200 atoms): 695 s on 16 vCPUs (AMD EPYC).", "r²SCAN+rVV10 potentials and edges of a bulk crystal in our DFT code, 2 runs (4 to 32 atoms): 6 to 22 s each on 16 vCPUs (AMD EPYC, Intel Xeon).", "HSE06 band edges of a bulk crystal in our DFT code (32 atoms): 7 s on 60 vCPUs (AMD EPYC).", "HSE06 band edges of a bulk crystal in our DFT code (4 atoms): 26 s on 16 vCPUs (Intel Xeon).", "r²SCAN+rVV10 relaxation of a slab in our DFT code, 5 runs (72 to 200 atoms): 82 to 901 s each on 16 vCPUs (AMD EPYC, Intel Xeon).", "r²SCAN+rVV10 single point of a slab in our DFT code, 5 runs (72 to 200 atoms): 75 to 608 s each on 16 vCPUs (AMD EPYC, Intel Xeon)."]}